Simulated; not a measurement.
{"series": "Wet etching by OH⁻, with 6 further water molecules: Si–OSiH₃, with OH or CH₃ on the centre", "what_changes": "the number of CH₃ groups on the centre", "about": "These values are gathered from the members' own records, and the series may have further members that aren't given here. A pair of members is compared in the methods that have both. The methods disagree on it if two put it in opposite orders, each by more than any stated margin, and it's otherwise too close to tell if one is within that margin. Signs are counted likewise. A percentage is null where the mean size is within the margin. Agreement between methods doesn't show that they're right.", "quantities": [{"quantity": "the free-energy barrier at 25 °C, in kJ/mol, as the largest rise from the separate reactants, their complex or an intermediate", "methods_and_checks": ["Each cluster is a free molecule, whose name gives the bond that breaks after a dash, or as atoms 1 and 2 of its SMILES, and one step's rate isn't a film's etch rate. The functionals' values are def2-TZVPD single points by PySCF 2.15.1, in SMD water unless another continuum is named, on B3LYP-D4's structures, which a learned potential proposed, and with B3LYP-D4's vibrations. Any CCSD(T) is Psi4 1.11's DLPNO, with MP2's correction to the basis limit and ωB97M-V's solvation. The separate reactants are the cluster alone, and the etchant with its waters, each at 1 mol/L but for water, which is pure. Every method's barrier is along the path whose top is the lowest found by ωB97M-V, though it may start from a minimum beside that path, and every method's highest free energy is on that same path, which needn't be the lowest by the other methods. These calculations missed their check against measurements. ωB97M-V's barriers are 13 kJ/mol (17%) off on average for molecules in water, and order 49 of 53 clearly different pairs rightly, but its differences are about as far off as the measured ones are large. Against films' etch rates it's 27 kJ/mol (30%) off for Si, Ge and their compounds, and 44 (54%) too low for metals' oxides. It orders only 24 of 35 clear pairs of films rightly, and wrongly makes nitride faster than silica in dilute HF, and Ge slower than Si in H₂O₂.", "Water's own path also runs in such a bath, so a barrier above water's doesn't mean that this etchant slows the step."], "members": [{"member": "Si(OH)₃–OSiH₃", "note": "Associative.", "ωB97M-V": 55.9, "PBE0-D3(BJ)": 60.1, "r²SCAN-D4": 56.2, "LC-ωPBE-D3(BJ)": 60.1, "ωB97M-V in C-PCM": 56.1}, {"member": "Si(CH₃)(OH)₂–OSiH₃", "note": "Associative.", "ωB97M-V": 61.1, "PBE0-D3(BJ)": 67.2, "r²SCAN-D4": 62.9, "LC-ωPBE-D3(BJ)": 65.2, "ωB97M-V in C-PCM": 57.4}], "agreement": {"margin": 4.0, "all methods": {"on_each_member's_sign": {"agree": 2, "disagree": 0}, "on_each_pair's_order": {"agree": 0, "disagree": 0, "too_close_to_tell": 1}}, "PBE0-D3(BJ) against ωB97M-V": {"on_each_member's_sign": {"agree": 2, "disagree": 0}, "on_each_pair's_order": {"agree": 1, "disagree": 0}, "mean_difference": 5.15, "mean_absolute_difference_as_percent_of_the_mean_size": 8.8, "mean_absolute_difference_in_changes_between_members_as_percent_of_their_mean_size": 36.5}, "r²SCAN-D4 against ωB97M-V": {"on_each_member's_sign": {"agree": 2, "disagree": 0}, "on_each_pair's_order": {"agree": 1, "disagree": 0}, "mean_difference": 1.05, "mean_absolute_difference_as_percent_of_the_mean_size": 1.8, "mean_absolute_difference_in_changes_between_members_as_percent_of_their_mean_size": 28.8}, "LC-ωPBE-D3(BJ) against ωB97M-V": {"on_each_member's_sign": {"agree": 2, "disagree": 0}, "on_each_pair's_order": {"agree": 1, "disagree": 0}, "mean_difference": 4.15, "mean_absolute_difference_as_percent_of_the_mean_size": 7.1, "mean_absolute_difference_in_changes_between_members_as_percent_of_their_mean_size": 1.9}, "ωB97M-V in C-PCM against ωB97M-V": {"on_each_member's_sign": {"agree": 2, "disagree": 0}, "on_each_pair's_order": {"agree": 0, "disagree": 0, "too_close_to_tell": 1}, "mean_difference": -1.75, "mean_absolute_difference_as_percent_of_the_mean_size": 3.3, "mean_absolute_difference_in_changes_between_members_as_percent_of_their_mean_size": 75.0}}}, {"quantity": "the path's highest free energy above the separate reactants at 25 °C, in kJ/mol", "methods_and_checks": ["Each cluster is a free molecule, whose name gives the bond that breaks after a dash, or as atoms 1 and 2 of its SMILES, and one step's rate isn't a film's etch rate. The functionals' values are def2-TZVPD single points by PySCF 2.15.1, in SMD water unless another continuum is named, on B3LYP-D4's structures, which a learned potential proposed, and with B3LYP-D4's vibrations. Any CCSD(T) is Psi4 1.11's DLPNO, with MP2's correction to the basis limit and ωB97M-V's solvation. The separate reactants are the cluster alone, and the etchant with its waters, each at 1 mol/L but for water, which is pure. Every method's barrier is along the path whose top is the lowest found by ωB97M-V, though it may start from a minimum beside that path, and every method's highest free energy is on that same path, which needn't be the lowest by the other methods. These calculations missed their check against measurements. ωB97M-V's barriers are 13 kJ/mol (17%) off on average for molecules in water, and order 49 of 53 clearly different pairs rightly, but its differences are about as far off as the measured ones are large. Against films' etch rates it's 27 kJ/mol (30%) off for Si, Ge and their compounds, and 44 (54%) too low for metals' oxides. It orders only 24 of 35 clear pairs of films rightly, and wrongly makes nitride faster than silica in dilute HF, and Ge slower than Si in H₂O₂.", "Water's own path also runs in such a bath, so a barrier above water's doesn't mean that this etchant slows the step."], "members": [{"member": "Si(OH)₃–OSiH₃", "ωB97M-V": 43.0, "PBE0-D3(BJ)": 44.5, "r²SCAN-D4": 38.1, "LC-ωPBE-D3(BJ)": 52.9, "ωB97M-V in C-PCM": 37.7}, {"member": "Si(CH₃)(OH)₂–OSiH₃", "ωB97M-V": 50.6, "PBE0-D3(BJ)": 52.7, "r²SCAN-D4": 46.4, "LC-ωPBE-D3(BJ)": 60.1, "ωB97M-V in C-PCM": 42.2}], "agreement": {"margin": 4.0, "all methods": {"on_each_member's_sign": {"agree": 2, "disagree": 0}, "on_each_pair's_order": {"agree": 1, "disagree": 0}}, "PBE0-D3(BJ) against ωB97M-V": {"on_each_member's_sign": {"agree": 2, "disagree": 0}, "on_each_pair's_order": {"agree": 1, "disagree": 0}, "mean_difference": 1.8, "mean_absolute_difference_as_percent_of_the_mean_size": 3.8, "mean_absolute_difference_in_changes_between_members_as_percent_of_their_mean_size": 7.9}, "r²SCAN-D4 against ωB97M-V": {"on_each_member's_sign": {"agree": 2, "disagree": 0}, "on_each_pair's_order": {"agree": 1, "disagree": 0}, "mean_difference": -4.55, "mean_absolute_difference_as_percent_of_the_mean_size": 9.7, "mean_absolute_difference_in_changes_between_members_as_percent_of_their_mean_size": 9.2}, "LC-ωPBE-D3(BJ) against ωB97M-V": {"on_each_member's_sign": {"agree": 2, "disagree": 0}, "on_each_pair's_order": {"agree": 1, "disagree": 0}, "mean_difference": 9.7, "mean_absolute_difference_as_percent_of_the_mean_size": 20.7, "mean_absolute_difference_in_changes_between_members_as_percent_of_their_mean_size": 5.3}, "ωB97M-V in C-PCM against ωB97M-V": {"on_each_member's_sign": {"agree": 2, "disagree": 0}, "on_each_pair's_order": {"agree": 1, "disagree": 0}, "mean_difference": -6.85, "mean_absolute_difference_as_percent_of_the_mean_size": 14.6, "mean_absolute_difference_in_changes_between_members_as_percent_of_their_mean_size": 40.8}}}]}